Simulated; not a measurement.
{"reaction": "C6H5NH2 + SiH(NH2)3 → H2 + Si(NH2)3(NHC6H5)", "site": "SiH(NH2)3 stands for a hydride on nitride. The surface is silicon nitride.", "what": "Exchange. It breaks H–N and Si–H, and makes H–H and Si–N.", "about": "In area-selective deposition, unwanted growth often starts at a few sites or flaws of the surface that should stay bare. This is one first reaction at such a site, of a precursor, a fragment of one, an inhibitor, a co-reactant or a by-product. The second reactant is a small molecule that stands for one site of a surface, and its other groups only cap the bonds that would go on into the solid. It's free in the gas, so it lacks the solid's stiffness, crowding and neighbouring sites, and a cap that bends round and binds can set a value or a trend. Each molecule is taken as a monomer, though some dimerise, as many of Al's do. The entropies and rates are those of two free molecules, so they don't give a chance of sticking to a surface. The reaction was listed by rule, so the same pair may react faster in another way, and its molecules may never have been made. A complex may be held by a cap, and needn't be the lowest. Formulas show which atoms were joined at the start, and no multiple bonds.", "method": {"program": "PySCF 2.15.1, in Gaussian basis sets with density fitting. Elements beyond Kr have scalar-relativistic core potentials, and lighter ones no relativity.", "search": "The learned potential OrbMol-v2 searched each molecule's shapes, conformers and spins. It sought the path from random guesses with the bonds half made, and by drawing the free molecules together, and followed each saddle down on both sides. Isomers of one complex are taken to interconvert freely.", "structures": "The lowest few forms of each molecule and the lowest path's saddles were relaxed in ωB97X-D3(BJ), in def2-TZVP with def2-SVP on C and H. So were that path's intermediates, and the reactants' complex and the deepest one where the potential binds them by over 34 kJ/mol, in one whole spin. That functional also gave the harmonic vibrations (by finite differences), the dipoles, the Mayer bond orders and the Hirshfeld charges, whose free atoms are spherical, spin-restricted Hartree–Fock ones.", "energies": "Single points on those structures in def2-TZVPD, with no counterpoise correction. ωB97M-V is the main method, and each molecule has the spin that is lowest in it. Open shells are unrestricted, and so is a singlet saddle, pair's complex or molecule with a partly filled d shell, where ωB97X-D3(BJ) finds that lower. Those states were tested for stability only in that functional, from which the others start. The d⁰ molecules of Cr, Ru and Os were tested too, unless a doubt says otherwise, but are taken as open shells only where all four functionals prefer that by 8 kJ/mol or more, since exact exchange favours it. Other singlet molecules are restricted and untested. r²SCAN has no exact exchange, and usually puts barriers too low. Spin–orbit coupling is left out, but for the levels of free O, OH and halogen atoms, which are from separate first-order PBE0 runs in our DFT code.", "thermal_terms": "Ideal gases at 1 bar, of rigid rotors with unscaled harmonic vibrations, each in one conformer. The entropy of modes under about 100 cm⁻¹ is damped by Grimme's formula. All the methods share these terms.", "rates": "Transition-state theory from the free reactants over each saddle, with Eckart's tunnelling. That is in series with their meeting, as hard spheres 5 Å across, and with the products' parting, by detailed balance with such a meeting (or for a single product, with its falling apart at kT/h). They're forward rates, in the limit of high pressure, with any complex in a steady state. An error of 10 kJ/mol changes one eightfold at 300 °C. The shared entropies' error can be tenfold too, and isn't in the spread."}, "known_errors": ["Against measurements on small molecules, ωB97M-V missed three of our five marks. Its reaction enthalpies are off by 7 kJ/mol on average (8%) in 27 cases with no transition metal, which passed, and by 20 (24%) in 14 with one, which missed. Its 16 rates of abstraction are off threefold on average, which passed. Its 12 other rates are off twentyfold, and their changes between like cases by 106%, which missed. The worst are its only two of transition metals: Ti(NMe2)4 with NH3 is ten million times too slow, for no known reason, and Fe(CO)4 with H2, which changes spin, 20,000 times too fast. Its 20 activation energies are off by 7 kJ/mol (42%), which missed. In that order CCSD(T), which lacks that Ti case, is off by 6%, 16%, elevenfold, eightfold and 21%. Four more cases have no calculated rate. Nearly all the rates are of silanes and germanes, and none is of Mo, W, Ru, Rh or Ir, nor of an exchange between centres, a silylation, an addition to an oxo or a transfer of O.", "In 47 random cases with a rate, most of them small, a separate search from other random starts gave one over ten times higher in 1 (2%), by 300,000 times, and over ten times lower in 2.", "DFT refines only the potential's lowest saddle for a stage, unless that fails. ", "No site's model was checked against a measurement on a surface. So a small difference between two sites may be chance."], "molecules": {"C6H5NH2": {"spin": "singlet", "reacting_bonds": ["H–N 1.01 Å, order 0.98"], "dipole_D": 1.51, "symmetry_number": 1}, "SiH(NH2)3": {"spin": "singlet", "reacting_bonds": ["Si–H 1.49 Å, order 0.95"], "charges_e": ["Si +0.42"], "dipole_D": 1.11, "symmetry_number": 1}, "H2": {"spin": "singlet", "reacting_bonds": ["H–H 0.76 Å, order 1.00"], "dipole_D": 0.0, "symmetry_number": 2}, "Si(NH2)3(NHC6H5)": {"spin": "singlet", "reacting_bonds": ["Si–N 1.73 Å, order 1.07"], "charges_e": ["Si +0.48"], "dipole_D": 1.92, "symmetry_number": 1}}, "reaction_enthalpy_at_298_K_kJ_mol": {"ωB97M-V": -67.9, "PW6B95-D3(BJ)": -65.7, "PBE0-D3(BJ)": -64.1, "r²SCAN-D4": -71.0, "range": "6.9 kJ/mol, 10% of their mean size", "signs": "agree"}, "of_which_zero_point_kJ_mol": -18.5, "reaction_entropy_at_298_K_J_mol_K": -59.6, "ωB97M-V_reaction_free_energy_at_1_bar_kJ_mol": {"100 °C": -45.0, "200 °C": -38.6, "300 °C": -32.3, "400 °C": -26.2}, "paths": [{"whole_spin": "singlet", "tries": 224, "path": "The lowest found. A lower one may exist.", "stages": [{"saddle_between": "the reactants' complex and the products' complex, by descents on the potential, whose saddle is like this one", "imaginary_mode_cm-1": "1339i", "enthalpy_over_the_free_reactants_at_298_K_kJ_mol": {"ωB97M-V": 135.8, "PW6B95-D3(BJ)": 137.9, "PBE0-D3(BJ)": 124.8, "r²SCAN-D4": 124.9, "range": "13.1 kJ/mol, 10% of their mean size", "signs": "agree"}, "of_which_zero_point_kJ_mol": -4.0, "entropy_at_298_K_J_mol_K": -191.3, "parting": ["H–N 1.20 Å, order 0.47", "Si–H 1.92 Å, order 0.48"], "forming": ["H–H 1.16 Å, order 0.42", "Si–N 1.90 Å, order 0.64"], "other_bonds_between_the_two": ["H–Si 1.95 Å, order 0.20"], "charge_on_the_first_reactants_atoms_e": 0.11, "structure_Å": "N 0.00 0.00 0.00; H 1.01 -0.64 -0.11; H 0.21 0.77 0.63; C -1.30 -0.53 0.24; C -1.81 -1.54 -0.59; H -1.20 -1.90 -1.42; C -3.08 -2.06 -0.34; H -3.47 -2.85 -0.99; C -3.85 -1.59 0.72; H -4.85 -2.00 0.90; C -3.35 -0.58 1.54; H -3.94 -0.19 2.37; C -2.07 -0.05 1.30; H -1.68 0.74 1.95; N 0.63 -0.87 -2.80; H 1.34 -1.58 -2.80; H 0.23 -0.72 -3.72; Si 0.72 0.44 -1.71; H 1.94 -0.71 -0.79; N -0.55 1.43 -2.41; H -0.76 2.32 -1.97; H -1.41 0.98 -2.67; N 1.89 1.66 -1.41; H 2.82 1.40 -1.14; H 1.87 2.50 -1.98"}]}], "rates": {"°C": [100, 200, 300, 400], "log10_rate_constant_cm3_per_molecule_and_s": {"ωB97M-V": [-34.9, -31.1, -28.5, -26.7], "PW6B95-D3(BJ)": [-35.2, -31.3, -28.7, -26.8], "PBE0-D3(BJ)": [-33.4, -29.9, -27.5, -25.8], "r²SCAN-D4": [-33.4, -29.9, -27.5, -25.8], "range": [1.8, 1.4, 1.2, 1.0]}, "ωB97M-V_log10_chance_per_collision": [-25.4, -21.7, -19.1, -17.3], "ωB97M-V_limited_at_300_°C_by": "a saddle", "ωB97M-V_tunnelling_factor_at_the_highest_saddle": [4.2, 2.2, 1.7, 1.4]}, "run_times": ["search over shapes, conformers and spins, with the learned potential OrbMol-v2, 4 runs (2 to 23 atoms): 12 to 79 s each on 4 vCPUs (AMD EPYC, Intel Xeon).", "ωB97X-D3(BJ) relaxations and vibrations, and single points in four functionals, in PySCF, 2 runs (2 to 14 atoms): 8 to 452 s each on 4 vCPUs (AMD EPYC).", "ωB97X-D3(BJ) relaxations and vibrations, and single points in four functionals, in PySCF (11 atoms): 147 s on 8 vCPUs (AMD EPYC).", "ωB97X-D3(BJ) relaxations and vibrations, and single points in four functionals, in PySCF (23 atoms): 1,463 s on 16 vCPUs (AMD EPYC).", "search for a reaction's path, with the learned potential OrbMol-v2, 2 runs (25 atoms): 782 to 801 s each on 16 vCPUs (AMD EPYC).", "ωB97X-D3(BJ) saddle search and vibrations, and single points in four functionals, in PySCF (25 atoms): 1,016 s on 16 vCPUs (AMD EPYC)."]}